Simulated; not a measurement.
{"series": "Wet etching by H₃O⁺ (hydrolysis), with 3 further water molecules: Ge–OGeH₃, with OH or Cl on the centre", "what_changes": "the number of Cl groups on the centre", "about": "These values are gathered from the members' own records, and the series may have further members that aren't given here. A pair of members is compared in the methods that have both. The methods disagree on it if two put it in opposite orders, each by more than any stated margin, and it's otherwise too close to tell if one is within that margin. Signs are counted likewise. A percentage is null where the mean size is within the margin. Agreement between methods doesn't show that they're right.", "quantities": [{"quantity": "the free-energy barrier at 25 °C, in kJ/mol, as the largest rise from the separate reactants, their complex or an intermediate", "methods_and_checks": ["Each cluster is a free molecule, whose name gives the bond that breaks after a dash, or as atoms 1 and 2 of its SMILES, and one step's rate isn't a film's etch rate. The functionals' values are def2-TZVPD single points by PySCF 2.15.1, in SMD water unless another continuum is named, on B3LYP-D4's structures, which a learned potential proposed, and with B3LYP-D4's vibrations. Any CCSD(T) is Psi4 1.11's DLPNO, with MP2's correction to the basis limit and ωB97M-V's solvation. The separate reactants are the cluster alone, and the etchant with its waters, each at 1 mol/L but for water, which is pure. Every method's barrier is along the path whose top is the lowest found by ωB97M-V, though it may start from a minimum beside that path, and every method's highest free energy is on that same path, which needn't be the lowest by the other methods. These calculations missed their check against measurements. ωB97M-V's barriers are 13 kJ/mol (17%) off on average for molecules in water, and order 49 of 53 clearly different pairs rightly, but its differences are about as far off as the measured ones are large. Against films' etch rates it's 27 kJ/mol (30%) off for Si, Ge and their compounds, and 44 (54%) too low for metals' oxides. It orders only 24 of 35 clear pairs of films rightly, and wrongly makes nitride faster than silica in dilute HF, and Ge slower than Si in H₂O₂.", {"for": ["Ge(OH)₃–OGeH₃"], "about": "H₃O⁺ has to stay beside the bond, and one of its own few waters attacks, so its barrier is probably higher than in a bath. "}, "Water's own path also runs in such a bath, so a barrier above water's doesn't mean that this etchant slows the step."], "members": [{"member": "Ge(OH)₃–OGeH₃", "note": "Associative.", "PBE0-D3(BJ)": 52.5, "r²SCAN-D4": 45.3, "LC-ωPBE-D3(BJ)": 58.0}, {"member": "GeCl(OH)₂–OGeH₃", "note": "Associative.", "ωB97M-V": 52.4, "PBE0-D3(BJ)": 51.7, "r²SCAN-D4": 47.7, "LC-ωPBE-D3(BJ)": 58.0, "ωB97M-V in C-PCM": 59.8}, {"member": "GeCl₂(OH)–OGeH₃", "note": "Associative.", "ωB97M-V": 57.9, "PBE0-D3(BJ)": 58.3, "r²SCAN-D4": 55.0, "LC-ωPBE-D3(BJ)": 62.5, "ωB97M-V in C-PCM": 63.8}, {"member": "GeCl₃–OGeH₃", "note": "Associative.", "ωB97M-V": 66.8, "PBE0-D3(BJ)": 68.8, "r²SCAN-D4": 63.5, "LC-ωPBE-D3(BJ)": 71.3, "ωB97M-V in C-PCM": 79.1}]}, {"quantity": "the path's highest free energy above the separate reactants at 25 °C, in kJ/mol", "methods_and_checks": ["Each cluster is a free molecule, whose name gives the bond that breaks after a dash, or as atoms 1 and 2 of its SMILES, and one step's rate isn't a film's etch rate. The functionals' values are def2-TZVPD single points by PySCF 2.15.1, in SMD water unless another continuum is named, on B3LYP-D4's structures, which a learned potential proposed, and with B3LYP-D4's vibrations. Any CCSD(T) is Psi4 1.11's DLPNO, with MP2's correction to the basis limit and ωB97M-V's solvation. The separate reactants are the cluster alone, and the etchant with its waters, each at 1 mol/L but for water, which is pure. Every method's barrier is along the path whose top is the lowest found by ωB97M-V, though it may start from a minimum beside that path, and every method's highest free energy is on that same path, which needn't be the lowest by the other methods. These calculations missed their check against measurements. ωB97M-V's barriers are 13 kJ/mol (17%) off on average for molecules in water, and order 49 of 53 clearly different pairs rightly, but its differences are about as far off as the measured ones are large. Against films' etch rates it's 27 kJ/mol (30%) off for Si, Ge and their compounds, and 44 (54%) too low for metals' oxides. It orders only 24 of 35 clear pairs of films rightly, and wrongly makes nitride faster than silica in dilute HF, and Ge slower than Si in H₂O₂.", {"for": ["Ge(OH)₃–OGeH₃"], "about": "H₃O⁺ has to stay beside the bond, and one of its own few waters attacks, so its barrier is probably higher than in a bath. "}, "Water's own path also runs in such a bath, so a barrier above water's doesn't mean that this etchant slows the step."], "members": [{"member": "Ge(OH)₃–OGeH₃", "PBE0-D3(BJ)": 52.5, "r²SCAN-D4": 45.3, "LC-ωPBE-D3(BJ)": 58.0}, {"member": "GeCl(OH)₂–OGeH₃", "ωB97M-V": 52.4, "PBE0-D3(BJ)": 51.7, "r²SCAN-D4": 47.7, "LC-ωPBE-D3(BJ)": 58.0, "ωB97M-V in C-PCM": 59.8}, {"member": "GeCl₂(OH)–OGeH₃", "ωB97M-V": 57.9, "PBE0-D3(BJ)": 58.3, "r²SCAN-D4": 55.0, "LC-ωPBE-D3(BJ)": 62.5, "ωB97M-V in C-PCM": 63.8}, {"member": "GeCl₃–OGeH₃", "ωB97M-V": 66.8, "PBE0-D3(BJ)": 68.8, "r²SCAN-D4": 63.5, "LC-ωPBE-D3(BJ)": 71.3, "ωB97M-V in C-PCM": 79.1}]}]}